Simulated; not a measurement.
{"series": "Substitutional Rh at the 1/2⟨110⟩ 60° dislocation in fcc elements", "what_changes": "the host", "about": "These values are gathered from the members' own records, and the series may have further members that aren't given here. A pair of members is compared in the methods that have both. The methods disagree on it if two put it in opposite orders, each by more than any stated margin, and it's otherwise too close to tell if one is within that margin. Signs are counted likewise. A percentage is null where the mean size is within the margin. Agreement between methods doesn't show that they're right.", "quantities": [{"quantity": "the binding energy at the best place found, in eV (positive for attraction)", "methods_and_checks": ["Plane-wave PAW DFT, on periodic arrays of dislocations 1 to 4 nm apart. PBEsol relaxed the structures, or RPBE those of Fe, Co and Ni, and the other methods are single points. This kind of calculation narrowly missed its check against measurements. r²SCAN gave 9 of 13 bindings within a factor of 1.5 (median error 18%), while H in Al, N in Fe, O in Ta and Ag in Al were 36 to 70% too weak. Differences between like cases had 13 of 16 signs right, but a median error of 53%, where 50% was allowed. That covers only the hosts Al, Fe, Ni, Cu, Ag, Ta and W."], "members": [{"member": "Al", "PBEsol": 0.27, "r²SCAN": 0.24, "RPBE": 0.25}, {"member": "Cu", "PBEsol": 0.09, "r²SCAN": 0.09, "RPBE": 0.06}, {"member": "Ir", "PBEsol": 0.1, "r²SCAN": 0.1, "RPBE": 0.09}, {"member": "Pt", "note": "Its record lists doubts.", "PBEsol": 0.02, "r²SCAN": 0.01, "RPBE": 0.01}, {"member": "Au", "PBEsol": 0.03, "r²SCAN": 0.03, "RPBE": 0.04}], "agreement": {"margin": 0.03, "all methods": {"on_each_member's_sign": {"agree": 3, "disagree": 0, "too_close_to_tell": 2}, "on_each_pair's_order": {"agree": 7, "disagree": 0, "too_close_to_tell": 3}}, "r²SCAN against PBEsol": {"on_each_member's_sign": {"agree": 3, "disagree": 0, "too_close_to_tell": 2}, "on_each_pair's_order": {"agree": 8, "disagree": 0, "too_close_to_tell": 2}, "mean_difference": -0.008, "mean_absolute_difference_as_percent_of_the_mean_size": 7.8, "mean_absolute_difference_in_changes_between_members_as_percent_of_their_mean_size": 12.3}, "RPBE against PBEsol": {"on_each_member's_sign": {"agree": 3, "disagree": 0, "too_close_to_tell": 2}, "on_each_pair's_order": {"agree": 7, "disagree": 0, "too_close_to_tell": 3}, "mean_difference": -0.012, "mean_absolute_difference_as_percent_of_the_mean_size": 15.7, "mean_absolute_difference_in_changes_between_members_as_percent_of_their_mean_size": 15.8}}}]}